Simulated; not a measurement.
{"formula": "TaZnGa", "space_group": "Amm2", "property": "plasma frequency and Fermi velocity", "method": {"name": "r²SCAN", "program": "The DFT code and BoltzTraP2 26.3.1", "known_error": "In our tests on 28 metals, its plasma frequencies missed the measured ones by 13% in the median and were mostly too high, most of all in the magnets Fe and FeSn, at 1.7 and 2.6 times the measured."}, "notes": ["BoltzTraP2 interpolated the bands from 1405 irreducible k-points. The sums over the Fermi surface are at 300 K, without spin–orbit coupling. The plasma frequency is Drude's, unscreened. All electrons are taken to have one mean free path λ, which isn't calculated. Correlations that make electrons heavier are left out."], "values": {"plasma_frequency_eV": 2.94, "rms_fermi_velocity_1e5_m_per_s": 5.02, "resistivity_times_mean_free_path_1e-16_ohm_m2": 30.0, "lowest_plasma_frequency_eV": 2.67, "highest_plasma_frequency_eV": 3.38, "resistivity_times_mean_free_path_along_best_axis_1e-16_ohm_m2": 24.4, "resistivity_times_mean_free_path_along_worst_axis_1e-16_ohm_m2": 34.0}, "structure": {"cell": {"a": 8.299, "b": 5, "c": 8.57}, "sites": [["Ta", "4c", 0.1889, 0, 0], ["Ta", "4c", 0.3157, 0, 0.3302], ["Zn", "2a", 0, 0, 0.4933], ["Zn", "2b", 0.5, 0, 0.8316], ["Zn", "4d", 0, 0.2393, 0.2528], ["Ga", "4c", 0.2416, 0, 0.6684], ["Ga", "4e", 0.5, 0.2427, 0.0752]], "relaxed_in": "r²SCAN", "starting_structure": "a guess, made by putting other elements into another crystal's structure, and relaxing or resizing it with learned potentials"}, "ground_state": {"method": "r²SCAN", "program": "dft", "energy_above_hull_meV_per_atom": 15, "magnetic_order": "none"}, "notes_on_the_results": {"notes": ["The plasma frequency is 3.38 eV along a, 2.71 along c and 2.67 along b, with a root mean square of 2.94. On their own k-mesh, these sums have 0.19 states per eV and atom at the Fermi level.", "The resistivity times λ is 24.4 × 10⁻¹⁶ Ω m² along a, 33.9 along c and 34.0 along b, with a harmonic mean of 30.0.", "The remaining notes are on the crystal's structure and ground state.", "The crystal lies 15 meV per atom above another structure of this formula, one from our own calculations in space group P4_122."]}, "run_times": {"this_property": ["r²SCAN single point with band energies, 7 runs (12 atoms, 256 k-points): from 13 s (bands at 93 k-points) to 42 s (bands at 1,405 k-points) on 16 vCPUs (AMD EPYC), summing to 3.4 min.", "BoltzTraP2, band interpolation and Boltzmann transport, 4 runs (12 atoms, 4 bands): from 4 s (93 irreducible k-points) to 13 s (1,405 irreducible k-points) on 4 vCPUs (AMD EPYC), summing to 27 s.", "Together these used 55 vCPU-minutes."]}}